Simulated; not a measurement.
{"formula": "Hf5S8", "space_group": "R-3m", "property": "orbital make-up of the electronic states", "method": {"name": "r²SCAN, with Löwdin's projections of the states", "program": "our DFT code", "known_error": "In our tests on 61 crystals, our DFT code and VASP agreed within 0.05 eV on a centre and 1 point on a share nine times in ten, but another choice of orbitals often changes a share by 10 to 60% of itself, and typically moves a centre by 0.1 eV, or by 0.3 for an early metal's d and 0.7 for a metal's p."}, "notes": ["Our DFT code projects the states on free atoms' orbitals, made orthogonal by Löwdin's method, and our own script averages over energy, so counts and shares are approximate.", "A shell's centre is the mean energy of the middle 80% of its filled states, over all its element's atoms, and its marks are the means around their 10% and 90% points. Its count includes its share of the bonds, so a formally empty shell has one too.", "Energies are from the Fermi level, and states are counted down to −17 eV. A shell may have gaps between its marks, so its centre is a mean and needn't be a level. Weight in a distant band can pull a mark far out, and the centre too.", "Densities of states are of both spins, and are converged to about 5%, except beside narrow peaks and in dips. Those at the Fermi level are averaged over about 0.1 eV, so beside a steep edge they take in its tail.", "The rest of the states lies in shells that aren't named, such as most elements' outer s, or in no orbital, as between the atoms. Most metals' empty p shells aren't projected on, so their neighbours' counts and shares take in part of that weight.", "These states are calculated without spin–orbit coupling, which would split Hf 5d."], "caution": "The crystal's structure or ground state is in some doubt; see the notes after the results.", "structure": {"cell": {"a": 7.187, "c": 17.764}, "sites": [["Hf", "3a", 0, 0, 0], ["Hf", "3b", 0, 0, 0.5], ["Hf", "9d", 0.5, 0, 0.5], ["S", "6c", 0, 0, 0.2479], ["S", "18h", 0.1647, 0.8353, 0.5855]], "relaxed_in": "r²SCAN", "starting_structure": "a guess, made by putting other elements into another crystal's structure, and relaxing or resizing it with learned potentials"}, "values": {"filled_shells": {"Hf 5d": {"electrons_per_atom": 2.9, "centre_eV": null, "lower_mark_eV": null, "upper_mark_eV": -0.5}, "S 3p": {"electrons_per_atom": 4.6, "centre_eV": -4.71, "lower_mark_eV": -6.5, "upper_mark_eV": -3.0}}, "states_at_the_fermi_level_per_eV_per_atom": 0.31, "mean_states_per_eV_per_atom_in_ranges_from_the_fermi_level": {"−1.5 to 0 eV": 0.2, "−0.3 to 0 eV": 0.27, "0 to 0.3 eV": 0.31, "0 to 1.5 eV": 0.44}, "shares_at_the_fermi_level_percent": {"Hf 5d": 76, "S 3p": 17, "the rest": 7}, "states_at_the_fermi_level_per_eV_per_atom_of_its_element": {"Hf 5d": 0.61, "S 3p": 0.086}}, "ground_state": {"method": "r²SCAN", "program": "our DFT code", "energy_above_hull_meV_per_atom": 0, "magnetic_order": "none"}, "notes_on_the_results": {"notes": ["Part of Hf 5d lies far down, among the s bands, which pull its lower mark down to −12.2 eV, and can pull its centre too, which comes out at −4.80 eV, so neither is given as a value.", "Within 1.5 eV of the Fermi level the density of states, per eV and atom and averaged over about 0.1 eV, is highest (0.69) at the upper end of that range. Within 1.5 eV of the Fermi level it is lowest (0.053) at the lower end of that range.", "The remaining notes are on the crystal's structure and ground state.", "Learned potentials relaxed some other structures of this formula and put them higher, and DFT didn't calculate them, so one may still be lower."]}, "run_times": {"this_property": ["Our DFT code, r²SCAN single point with density of states (13 atoms, 6×6×6 k-mesh, 11×11×11 k-mesh for the density of states): 21 s on 16 vCPUs (AMD EPYC)."]}}